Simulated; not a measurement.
{"material": "amorphous Ge₃₂Si₁₄As₁₁Se₄₃", "family": "chalcogenide glasses", "design": {"Ge": 32, "As": 11, "Sb": 0, "Si": 14, "Ga": 0, "chalcogens": {"Se": 100}}, "nominal_atomic_percent": {"Ge": 32, "Si": 14, "As": 11, "Se": 43.0}, "method": "One small cell of this glass, which a learned potential quenched from the melt. r²SCAN-D3 in the DFT code relaxed the atoms without spin, in a cell whose volume the potential had set, and HSE06 was run on the result. A gap lies between a cell's highest filled and lowest empty levels at Γ. The gap without tail states leaves about four orbitals per hundred atoms out of each band. The formation energy is from the elements' crystals, with no correction. The quench is many orders of magnitude faster than any real melt's, and the glass has no hydrogen or pores, so a deposited film may be denser or lighter. This composition may crystallise or unmix when it is really melted. In tests r²SCAN-D3 lowered the potential's resting cells by 20 to 75 meV/atom, so the potential's structures are approximate.", "check_against_measurements": "None of these values has been checked against measurements.", "atoms_in_the_cell": {"As": 10, "Ge": 26, "Se": 35, "Si": 11}, "shows_crystalline_order": false, "formation_energy_ev_per_atom": -0.12, "r2scan_gap_ev": 0.705, "r2scan_gap_without_tail_states_ev": 1.298, "hse06_gap_ev": 0.977, "hse06_gap_without_tail_states_ev": 1.664, "relaxation": {"converged": true, "steps": 11, "energy_change_ev": -1.842, "largest_force_left_ev_per_angstrom": 0.042}, "structure_from_the_learned_potential": {"cubic_cell_side_angstrom": 13.107, "positions_angstrom": {"As": [[4.58, 4.336, 5.061], [9.086, 6.059, 6.34], [9.757, 1.353, 1.874], [10.695, 10.836, 7.279], [2.147, 6.196, 7.897], [1.26, 6.354, 11.284], [10.079, 7.014, 2.688], [3.536, 9.294, 10.118], [1.691, 3.045, 10.36], [4.899, 3.054, 7.498]], "Ge": [[8.419, 12.063, 2.278], [2.184, 3.9, 4.324], [3.791, 8.173, 0.968], [7.392, 8.852, 12.088], [0.432, 12.707, 12.737], [1.333, 8.874, 11.25], [11.236, 3.159, 0.464], [8.38, 10.076, 10.176], [12.195, 10.03, 10.977], [10.395, 6.798, 8.477], [6.659, 12.609, 8.951], [8.969, 6.923, 12.59], [1.543, 13.087, 4.167], [10.58, 9.283, 9.233], [2.221, 6.301, 0.484], [4.953, 1.265, 9.431], [3.784, 6.374, 6.088], [12.834, 10.88, 1.36], [4.986, 8.24, 11.86], [1.763, 1.949, 2.674], [2.623, 3.819, 8.223], [7.21, 5.123, 4.675], [3.742, 3.806, 11.538], [6.203, 2.049, 2.847], [2.559, 0.783, 9.86], [7.232, 10.226, 1.03]], "Se": [[12.721, 7.021, 5.518], [8.098, 2.822, 5.04], [0.331, 6.265, 2.006], [1.79, 9.558, 0.428], [10.748, 2.534, 11.236], [2.925, 11.193, 3.577], [11.224, 1.259, 7.816], [12.408, 12.495, 4.668], [5.151, 11.27, 0.464], [8.944, 5.715, 10.25], [12.134, 12.443, 10.833], [2.619, 12.437, 11.705], [7.617, 1.596, 0.82], [7.785, 0.149, 6.935], [1.442, 12.449, 7.865], [12.167, 5.81, 12.203], [3.933, 1.245, 1.676], [8.493, 8.352, 5.99], [11.528, 3.826, 4.205], [6.452, 12.656, 3.751], [9.829, 10.656, 3.68], [1.115, 2.911, 6.423], [7.378, 5.333, 0.515], [8.739, 12.607, 10.353], [11.189, 9.641, 0.005], [4.478, 0.943, 6.256], [5.019, 5.932, 10.743], [5.451, 7.474, 7.362], [6.627, 8.725, 2.836], [2.921, 7.734, 4.335], [6.553, 10.229, 8.661], [0.426, 1.919, 0.507], [5.583, 2.319, 11.469], [11.997, 4.947, 8.572], [3.436, 4.283, 0.759]], "Si": [[1.239, 6.174, 4.078], [2.221, 0.845, 6.273], [12.347, 12.541, 6.976], [9.622, 12.765, 8.159], [8.709, 8.67, 3.739], [8.442, 5.263, 2.513], [11.006, 4.678, 10.582], [4.572, 12.269, 2.428], [9.498, 3.273, 3.266], [10.856, 5.978, 4.699], [3.946, 7.179, 9.089]]}}, "structure_relaxed_by_dft": {"cubic_cell_side_angstrom": 13.107, "positions_angstrom": {"As": [[4.793, 4.487, 4.922], [8.85, 5.825, 6.146], [10.061, 1.38, 1.717], [10.691, 10.89, 7.514], [2.175, 6.141, 7.742], [1.095, 6.361, 11.4], [10.063, 6.967, 2.598], [3.353, 9.338, 10.097], [1.754, 3.167, 10.345], [5.067, 3.018, 7.587]], "Ge": [[8.537, 11.789, 1.873], [2.372, 3.851, 4.266], [3.666, 8.142, 1.219], [7.183, 8.72, 12.07], [0.356, 12.621, 12.818], [1.248, 8.831, 11.33], [11.335, 3.291, 0.483], [8.341, 10.12, 10.359], [12.086, 9.981, 11.171], [10.44, 6.877, 8.16], [6.744, 12.752, 9.151], [8.946, 6.979, 12.331], [1.572, 13.062, 4.173], [10.541, 9.247, 9.393], [2.143, 6.32, 0.541], [4.95, 1.333, 9.471], [3.917, 6.451, 5.995], [12.956, 10.823, 1.563], [4.701, 8.203, 11.918], [1.664, 1.898, 2.519], [2.78, 3.848, 8.203], [7.196, 5.022, 4.344], [3.8, 3.878, 11.572], [6.306, 1.936, 2.87], [2.596, 0.814, 10.05], [7.089, 9.905, 1.118]], "Se": [[12.575, 7.003, 5.446], [8.032, 2.678, 4.672], [0.27, 6.087, 1.996], [1.854, 9.669, 0.434], [10.578, 2.808, 11.303], [3.064, 11.196, 3.787], [11.384, 1.299, 7.916], [12.653, 12.064, 4.978], [5.122, 11.119, 0.442], [8.87, 5.841, 9.97], [12.169, 12.341, 10.815], [2.551, 12.358, 11.739], [7.83, 1.8, 0.893], [7.914, 0.571, 7.308], [1.628, 12.557, 8.006], [11.807, 6.435, 12.05], [3.687, 1.016, 1.475], [8.472, 8.178, 5.962], [11.504, 3.765, 4.294], [6.532, 12.535, 3.535], [9.669, 10.553, 3.666], [1.221, 2.876, 6.6], [7.576, 5.218, 0.234], [8.777, 12.667, 10.586], [11.172, 9.809, 0.267], [4.57, 1.097, 6.193], [4.97, 5.928, 10.612], [5.366, 7.734, 7.394], [6.499, 8.417, 2.957], [2.716, 7.788, 4.388], [6.543, 10.438, 8.754], [0.385, 1.887, 0.26], [5.597, 2.342, 11.529], [12.057, 5.047, 8.619], [3.536, 4.332, 0.736]], "Si": [[1.173, 6.114, 4.085], [2.318, 0.874, 6.254], [12.451, 12.478, 7.238], [9.739, 12.88, 8.379], [8.644, 8.539, 3.71], [8.542, 5.191, 2.279], [10.927, 4.895, 10.546], [4.549, 12.21, 2.377], [9.632, 3.211, 3.061], [10.746, 5.898, 4.617], [3.821, 7.258, 9.02]]}}, "run_times": ["a learned potential's quench at 0.5 K/ps in LAMMPS, 4 melts to a run, 4 runs (400 atoms): 4,654 to 4,736 s each on 4 vCPUs (Intel Xeon).", "a learned potential's quench of 6 small cells in LAMMPS (78 atoms): 239 s on 4 vCPUs (AMD EPYC).", "r²SCAN-D3 relaxation, 6 runs (77 to 82 atoms): 82 to 330 s each on 16 vCPUs (AMD EPYC, Intel Xeon).", "r²SCAN-D3 single point, 6 runs (77 to 82 atoms): 9 to 20 s each on 16 vCPUs (AMD EPYC, Intel Xeon).", "HSE06 single point, 6 runs (77 to 82 atoms): 37 to 69 s each on 16 vCPUs (Intel Xeon)."]}